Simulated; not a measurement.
{"material": "F-43m BP(110) on Pnma YScO₃(100)", "family": "junctions of semiconductors and insulators", "design": {"substrate": "YScO3", "film": "BP", "fit": 1}, "method": "One abrupt interface between two stoichiometric slabs in vacuum, at 0 K, with the film strained to the substrate. Indices are on the axes of each space group's standard setting. Each crystal was relaxed beforehand in r²SCAN+rVV10 in VASP. The learned potential PET-MAD ranked its faces and endings, and with D3 chose the arrangement, and but for magnetic metals and some other magnets set the film's thinning and inner displacements and each slab's far face, which DFT holds as they are. r²SCAN+rVV10 in our DFT code (PAW, 480 eV, dipole correction) relaxed up to 6 Å on each side of the interface, and the same atoms of each slab alone, for up to three pairs of endings. The values are those of the pair with the highest work of separation less the cost of its two cuts, which is the potential's less what the bare slabs gain in DFT. Band edges are those of the unstrained bulk crystals in HSE06, plus any spin–orbit shift from r²SCAN in VASP, lined up by the atoms' potentials in each slab's middle, and followed to the interface along any field there.", "check_against_measurements": {"summary": "The valence offsets were compared with published measurements on 103 pairs, whatever face was measured, and the conduction offsets on 40, many of them derived from measured gaps. They were 0.91 and 0.93 eV off (root mean square). Half of the valence offsets were within 0.38 eV, but 19 missed by over 1 eV, and the worst by 3.9 eV. Sorted afterwards, those with a face that is said to be made neutral by a partly filled plane, or with a warning of a field, did no better than predicting no change, and those with a gap of over 6 eV were about 1.2 eV off. The work and the dipole are unchecked. About a fifth of the library was added after this comparison: most of its magnets, ordered alloys and semimetals, every crystal of over 24 atoms, and those with Pr, Nd or a noble gas.", "properties": {"valence offset": {"bar": "missed, with a mean error in a change of 0.92 eV, against a bar of 0.35 and 1.76 for predicting no change", "least_change_taken_as_resolved": "0.95 eV"}, "conduction offset": {"bar": "missed, with a mean error in a change of 0.70 eV, against a bar of 0.35 and 1.42 for predicting no change", "least_change_taken_as_resolved": "0.95 eV"}}}, "known_limit": "Our DFT code often warns that a k-mesh, which is shifted off Γ, lacks the crystal's symmetry. For 107 bulk crystals with that warning, the HSE06 gaps were within 0.1 eV of VASP's. Its effect on the slabs is untested.", "warnings": ["Nothing tests how far the two crystals would react in time, or whether this interface could be grown. Other faces, endings or oxygen contents can give very different values."], "caution": "Some of these results are doubtful; see the notes after them.", "substrate": {"formula": "YScO3", "space_group": "Pnma", "lattice_lengths_A": [5.715, 7.888, 5.417], "face": "(100)", "cells_in_the_ending": 1, "outer_planes_before_relaxing": "O₂, YO at 0.8 Å, Sc₂ at 1.1 Å, YO at 1.4 Å", "on_the_relaxed_bare_face": "each element's outermost atom lies at a depth of 0.0 Å for O, 0.7 Å for Y and 0.9 Å for Sc", "hse06_gap_eV": 6.3, "r2scan_rvv10_gap_without_spin_orbit_coupling_eV": 5.03, "spin_orbit_coupling_included": true, "bare_ionisation_energy_eV": 7.09, "bare_electron_affinity_eV": 0.79}, "film": {"formula": "BP", "space_group": "F-43m", "lattice_lengths_A": [4.527, 4.527, 4.527], "face": "(110)", "cells_in_the_ending": 1, "outer_planes_before_relaxing": "BP, BP at 1.6 Å", "on_the_relaxed_bare_face": "each element's outermost atom lies at a depth of 0.0 Å for P and 0.5 Å for B", "note": "The lattice lengths are the unstrained crystal's, and the bare levels the strained film's.", "hse06_gap_eV": 1.95, "r2scan_rvv10_gap_without_spin_orbit_coupling_eV": 1.38, "spin_orbit_coupling_included": false, "bare_ionisation_energy_eV": 6.02, "bare_electron_affinity_eV": 4.07}, "fit": "3 cells of BP(110) on 1 of YScO₃(100), with [1-1-2] along [001], in 42.7 Å² and 154 atoms; the film is strained by +0.6% and −2.3% in the plane and +0.4% along its normal", "values": {"valence_offset_eV": 3.29, "conduction_offset_eV": -1.07, "work_of_separation_J_per_m2": 1.67, "shortest_distance_across_A": 1.47, "interface_dipole_eV": 2.22, "alignment": "straddling (type I), with the lower conduction edge in BP and the higher valence edge in BP"}, "standard_errors": {}, "definitions": {"valence_offset_eV": "The film's valence edge less the substrate's.", "conduction_offset_eV": "The film's conduction edge less the substrate's.", "work_of_separation_J_per_m2": "The energy to part the interface into two relaxed slabs, with the film still strained.", "shortest_distance_across_A": "The shortest distance between an atom of the substrate and one of the film.", "interface_dipole_eV": "How far joining raises the film's levels against the substrate's, from where a common vacuum level puts them."}, "search": ["the learned potential PET-MAD, with D3's dispersion, relaxed 32 placings, and has a work of separation of 1.79 J/m² for this one", "YScO₃ ends, before relaxing and in one cell of its face, in O₂, YO at 0.8 Å, Sc₂ at 1.1 Å, YO at 1.4 Å", "BP ends, before relaxing and in one cell of its face, in BP, BP at 1.6 Å"], "other_endings": [], "bonding": "shortest distance across 1.47 Å (B–O, the film's atom first); contacts within 1.17 times their covalent radii and 0.7 Å of both atoms' shortest: B–O 4.7 per nm² at 1.47–1.49 Å, P–Sc 4.7 per nm² at 2.66–2.71 Å, P–Y 2.3 per nm² at 2.74 Å", "structure": {"cell_A": [[5.417, 0.0, 0.0], [0.0, 7.888, 0.0], [0.0, 0.0, 56.0]], "symbols": "O O Y O Sc Sc O Y O O O O Y O Sc Sc O Y O O O O Y O Sc Sc O Y O O O O Y O Sc Sc O Y O O O O Y O Sc Sc O Y O O O O Y O Sc Sc O Y O O O O Y O Sc Sc O Y O O B P B P B P B P B P B P B P B P B P B P B P B P B P B P B P B P B P B P B P B P B P B P B P B P B P B P B P B P B P B P B P B P B P B P B P B P B P B P B P B P B P B P", "substrate_atoms": 70, "positions_from_the_learned_potential_A": [[3.43, 3.81, 7.3], [3.43, 0.14, 7.3], [2.8, 5.92, 7.98], [0.57, 1.97, 7.75], [5.25, 0.12, 8.16], [5.25, 3.83, 8.16], [4.91, 5.92, 8.31], [2.65, 1.98, 8.32], [1.57, 4.49, 9.26], [1.57, 7.35, 9.26], [4.4, 3.44, 9.91], [4.4, 0.51, 9.91], [0.15, 5.92, 10.58], [1.99, 1.97, 10.58], [2.67, 0.02, 10.94], [2.67, 3.92, 10.95], [3.39, 5.92, 11.19], [5.3, 1.97, 11.34], [1.04, 4.48, 12.09], [1.05, 7.35, 12.09], [3.73, 3.41, 12.7], [3.73, 0.53, 12.7], [2.61, 5.92, 13.44], [0.7, 1.97, 13.48], [0.0, 0.0, 13.8], [0.0, 3.94, 13.8], [4.71, 5.92, 14.13], [2.81, 1.97, 14.17], [1.68, 4.48, 14.9], [1.68, 7.36, 14.9], [4.39, 3.41, 15.56], [4.39, 0.53, 15.56], [0.1, 5.92, 16.3], [2.01, 1.97, 16.33], [2.71, 0.0, 16.66], [2.71, 3.94, 16.66], [3.41, 5.92, 16.99], [5.31, 1.97, 17.02], [1.03, 4.48, 17.76], [1.03, 7.36, 17.76], [3.73, 3.41, 18.42], [3.73, 0.53, 18.42], [2.61, 5.92, 19.15], [0.7, 1.97, 19.19], [0.0, 0.0, 19.52], [0.0, 3.94, 19.52], [4.71, 5.92, 19.84], [2.81, 1.97, 19.88], [1.68, 4.48, 20.62], [1.68, 7.36, 20.62], [4.39, 3.48, 21.28], [4.4, 0.61, 21.18], [0.04, 5.84, 22.11], [2.09, 1.95, 22.12], [2.79, 7.85, 22.28], [2.69, 3.96, 22.34], [3.29, 5.9, 22.59], [5.37, 2.06, 22.66], [0.93, 4.22, 23.32], [1.57, 7.63, 23.96], [3.6, 3.56, 24.24], [4.09, 0.62, 23.76], [2.84, 5.9, 24.92], [0.5, 2.05, 25.03], [5.35, 7.86, 25.22], [0.03, 4.06, 25.17], [5.0, 5.98, 24.66], [2.64, 1.72, 25.02], [1.61, 4.74, 26.32], [3.49, 7.71, 26.25], [1.77, 2.81, 48.22], [0.1, 2.04, 48.7], [4.69, 2.68, 46.95], [2.89, 2.01, 46.93], [1.98, 2.68, 45.31], [0.16, 2.02, 45.33], [4.69, 2.68, 43.72], [2.87, 2.02, 43.71], [1.98, 2.68, 42.11], [0.16, 2.02, 42.11], [4.69, 2.68, 40.5], [2.87, 2.02, 40.5], [1.98, 2.68, 38.89], [0.16, 2.02, 38.89], [4.69, 2.68, 37.28], [2.87, 2.02, 37.28], [1.98, 2.68, 35.68], [0.16, 2.02, 35.68], [4.69, 2.68, 34.07], [2.87, 2.02, 34.07], [1.98, 2.68, 32.47], [0.17, 2.01, 32.47], [4.69, 2.68, 30.88], [2.88, 2.02, 30.88], [1.97, 2.72, 29.31], [0.21, 1.98, 29.27], [4.52, 2.82, 28.0], [2.86, 2.03, 27.72], [3.57, 5.44, 48.22], [1.9, 4.66, 48.7], [1.08, 5.31, 46.95], [4.7, 4.63, 46.93], [3.79, 5.31, 45.31], [1.97, 4.65, 45.33], [1.07, 5.31, 43.72], [4.68, 4.64, 43.71], [3.78, 5.31, 42.11], [1.97, 4.64, 42.11], [1.07, 5.31, 40.5], [4.68, 4.64, 40.5], [3.78, 5.31, 38.89], [1.97, 4.64, 38.89], [1.07, 5.31, 37.28], [4.68, 4.64, 37.28], [3.78, 5.31, 35.68], [1.97, 4.64, 35.68], [1.07, 5.31, 34.07], [4.68, 4.64, 34.07], [3.78, 5.31, 32.46], [1.96, 4.65, 32.46], [1.06, 5.32, 30.85], [4.67, 4.65, 30.86], [3.75, 5.32, 29.27], [1.95, 4.66, 29.25], [1.07, 5.28, 27.58], [4.6, 4.67, 27.62], [5.38, 0.18, 48.22], [3.71, 7.29, 48.7], [2.89, 0.06, 46.95], [1.08, 7.26, 46.93], [0.17, 0.05, 45.31], [3.77, 7.28, 45.33], [2.88, 0.05, 43.72], [1.07, 7.27, 43.71], [0.17, 0.05, 42.11], [3.77, 7.27, 42.11], [2.88, 0.05, 40.5], [1.07, 7.27, 40.5], [0.17, 0.05, 38.89], [3.77, 7.27, 38.89], [2.88, 0.05, 37.28], [1.07, 7.27, 37.28], [0.17, 0.05, 35.68], [3.77, 7.27, 35.68], [2.88, 0.05, 34.07], [1.07, 7.27, 34.07], [0.18, 0.05, 32.46], [3.78, 7.27, 32.46], [2.89, 0.05, 30.84], [1.07, 7.28, 30.85], [0.2, 0.02, 29.23], [3.8, 7.27, 29.22], [2.91, 0.05, 27.6], [1.06, 7.29, 27.6]], "relaxed_positions_A": [[3.43, 3.81, 7.3], [3.43, 0.14, 7.3], [2.8, 5.92, 7.98], [0.57, 1.97, 7.75], [5.25, 0.12, 8.16], [5.25, 3.83, 8.16], [4.91, 5.92, 8.31], [2.65, 1.98, 8.32], [1.57, 4.49, 9.26], [1.57, 7.35, 9.26], [4.4, 3.44, 9.91], [4.4, 0.51, 9.91], [0.15, 5.92, 10.58], [1.99, 1.97, 10.58], [2.67, 0.02, 10.94], [2.67, 3.92, 10.95], [3.39, 5.92, 11.19], [5.3, 1.97, 11.34], [1.04, 4.48, 12.09], [1.05, 7.35, 12.09], [3.73, 3.41, 12.7], [3.73, 0.53, 12.7], [2.61, 5.92, 13.44], [0.7, 1.97, 13.48], [0.0, 0.0, 13.8], [0.0, 3.94, 13.8], [4.71, 5.92, 14.13], [2.81, 1.97, 14.17], [1.68, 4.48, 14.9], [1.68, 7.36, 14.9], [4.39, 3.41, 15.56], [4.39, 0.53, 15.56], [0.1, 5.92, 16.3], [2.01, 1.97, 16.33], [2.71, 0.0, 16.66], [2.71, 3.94, 16.66], [3.41, 5.92, 16.99], [5.31, 1.97, 17.02], [1.03, 4.48, 17.76], [1.03, 7.36, 17.76], [3.73, 3.41, 18.42], [3.73, 0.53, 18.42], [2.61, 5.92, 19.15], [0.7, 1.97, 19.19], [0.0, 0.0, 19.52], [0.0, 3.94, 19.52], [4.71, 5.92, 19.84], [2.81, 1.97, 19.88], [1.68, 4.48, 20.62], [1.68, 7.36, 20.62], [4.38, 3.45, 21.26], [4.41, 0.6, 21.18], [0.07, 5.89, 22.17], [2.07, 1.94, 22.13], [2.79, 7.85, 22.28], [2.7, 3.96, 22.32], [3.31, 5.89, 22.58], [5.35, 2.06, 22.68], [0.95, 4.23, 23.34], [1.5, 7.58, 23.88], [3.63, 3.53, 24.2], [4.06, 0.6, 23.77], [2.82, 5.91, 24.91], [0.48, 2.03, 25.02], [5.33, 7.84, 25.24], [0.02, 4.05, 25.17], [4.98, 5.97, 24.65], [2.62, 1.73, 25.0], [1.63, 4.72, 26.31], [3.48, 7.7, 26.24], [1.8, 2.78, 48.24], [0.13, 2.01, 48.72], [4.72, 2.66, 46.98], [2.92, 1.98, 46.95], [2.01, 2.66, 45.33], [0.2, 1.99, 45.35], [4.72, 2.65, 43.74], [2.9, 1.99, 43.74], [2.01, 2.65, 42.13], [0.2, 1.99, 42.13], [4.72, 2.65, 40.52], [2.9, 1.99, 40.52], [2.01, 2.65, 38.92], [0.2, 1.99, 38.92], [4.72, 2.65, 37.31], [2.9, 1.99, 37.31], [2.01, 2.65, 35.7], [0.2, 1.99, 35.7], [4.72, 2.65, 34.09], [2.9, 1.99, 34.09], [2.01, 2.65, 32.5], [0.2, 1.98, 32.49], [4.71, 2.66, 30.91], [2.91, 1.98, 30.89], [2.0, 2.69, 29.33], [0.23, 1.95, 29.3], [4.54, 2.78, 28.04], [2.86, 2.0, 27.72], [3.61, 5.41, 48.24], [1.94, 4.64, 48.72], [1.11, 5.29, 46.98], [4.73, 4.61, 46.95], [3.82, 5.29, 45.33], [2.0, 4.62, 45.35], [1.11, 5.28, 43.74], [4.71, 4.62, 43.74], [3.82, 5.28, 42.13], [2.0, 4.62, 42.13], [1.11, 5.28, 40.52], [4.71, 4.62, 40.52], [3.82, 5.28, 38.92], [2.0, 4.62, 38.92], [1.11, 5.28, 37.31], [4.71, 4.62, 37.31], [3.82, 5.28, 35.7], [2.0, 4.62, 35.7], [1.11, 5.28, 34.09], [4.71, 4.62, 34.09], [3.81, 5.28, 32.49], [2.0, 4.62, 32.48], [1.09, 5.29, 30.87], [4.7, 4.62, 30.88], [3.77, 5.29, 29.3], [1.97, 4.63, 29.25], [1.09, 5.23, 27.57], [4.62, 4.64, 27.64], [5.41, 0.15, 48.24], [3.74, 7.27, 48.72], [2.92, 0.03, 46.98], [1.12, 7.24, 46.95], [0.21, 0.03, 45.33], [3.81, 7.25, 45.35], [2.91, 0.02, 43.74], [1.1, 7.25, 43.74], [0.21, 0.02, 42.13], [3.81, 7.25, 42.13], [2.91, 0.02, 40.52], [1.1, 7.25, 40.52], [0.21, 0.02, 38.92], [3.81, 7.25, 38.92], [2.91, 0.02, 37.31], [1.1, 7.25, 37.31], [0.21, 0.02, 35.7], [3.81, 7.25, 35.7], [2.91, 0.02, 34.09], [1.1, 7.25, 34.09], [0.21, 0.02, 32.48], [3.81, 7.25, 32.47], [2.91, 0.02, 30.86], [1.1, 7.24, 30.87], [0.21, -0.01, 29.26], [3.81, 7.24, 29.23], [2.93, 0.03, 27.61], [1.08, 7.25, 27.61]], "largest_force_eV_per_A": 0.07}, "notes_on_the_results": {"warnings": ["The joined cell has rearranged, moving an atom of O in YScO₃ by 1.8 Å, and another search could end elsewhere."]}, "run_times": ["structure search with the learned potential PET-MAD and D3 (154 atoms): 448 s on 16 vCPUs (AMD EPYC).", "r²SCAN+rVV10 potentials and edges of a bulk crystal in our DFT code, 2 runs (2 to 20 atoms): 6 to 13 s each on 16 vCPUs (AMD EPYC, Intel Xeon).", "HSE06 band edges of a bulk crystal in our DFT code (20 atoms): 14 s on 60 vCPUs (AMD EPYC).", "HSE06 band edges of a bulk crystal in our DFT code (2 atoms): 7 s on 16 vCPUs (Intel Xeon).", "r²SCAN+rVV10 relaxation of a slab in our DFT code, 3 runs (70 to 154 atoms): 38 to 293 s each on 16 vCPUs (AMD EPYC).", "r²SCAN+rVV10 single point of a slab in our DFT code, 3 runs (70 to 154 atoms): 29 to 138 s each on 16 vCPUs (AMD EPYC)."]}